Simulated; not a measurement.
{"formula": "CaAuGa", "space_group": "Imm2", "property": "orbital make-up of the electronic states", "method": {"name": "r²SCAN, with Löwdin's projections of the states", "program": "our DFT code", "known_error": "In our tests on 61 crystals, our DFT code and VASP agreed within 0.05 eV on a centre and 1 point on a share nine times in ten, but another choice of orbitals often changes a share by 10 to 60% of itself, and typically moves a centre by 0.1 eV, or by 0.3 for an early metal's d and 0.7 for a metal's p."}, "notes": ["Our DFT code projects the states on free atoms' orbitals, made orthogonal by Löwdin's method, and our own script averages over energy, so counts and shares are approximate.", "A shell's centre is the mean energy of the middle 80% of its filled states, over all its element's atoms, and its marks are the means around their 10% and 90% points. Its count includes its share of the bonds, so a formally empty shell has one too.", "Energies are from the Fermi level, and states are counted down to −12 eV, or −17 for Ga 4s and Ga 4p. A shell may have gaps between its marks, so its centre is a mean and needn't be a level. Weight in a distant band can pull a mark far out, and the centre too.", "Densities of states are of both spins, and are converged to about 5%, except beside narrow peaks and in dips. Those at the Fermi level are averaged over about 0.1 eV, so beside a steep edge they take in its tail.", "The rest of the states lies in shells that aren't named, such as most elements' outer s, or in no orbital, as between the atoms. Most metals' empty p shells aren't projected on, so their neighbours' counts and shares take in part of that weight.", "The empty d shell of Ca is projected on for the shares, and not for the counts.", "The d shell of Ca is wide enough to take in part of the neighbours' states, so its weight at the Fermi level can be too high.", "These states are calculated without spin–orbit coupling, which would split Au 5d."], "structure": {"cell": {"a": 4.523, "b": 7.376, "c": 7.679}, "sites": [["Ca", "2a", 0, 0, 0], ["Ca", "2b", 0, 0.5, 0.0925], ["Au", "4d", 0, 0.2123, 0.3841], ["Ga", "4d", 0, 0.3162, 0.7132]], "relaxed_in": "r²SCAN", "starting_structure": "a guess, made by putting other elements into another crystal's structure, and relaxing or resizing it with learned potentials"}, "values": {"filled_shells": {"Au 5d": {"electrons_per_atom": 9.7, "centre_eV": -4.81, "lower_mark_eV": -5.5, "upper_mark_eV": -3.8}, "Ga 4s": {"electrons_per_atom": 1.4, "centre_eV": -6.23, "lower_mark_eV": -8.5, "upper_mark_eV": -1.9}, "Ga 4p": {"electrons_per_atom": 2.9, "centre_eV": -2.36, "lower_mark_eV": -5.8, "upper_mark_eV": -0.3}}, "states_at_the_fermi_level_per_eV_per_atom": 0.46, "mean_states_per_eV_per_atom_in_ranges_from_the_fermi_level": {"−1.5 to 0 eV": 0.45, "−0.3 to 0 eV": 0.52, "0 to 0.3 eV": 0.36, "0 to 1.5 eV": 0.37}, "shares_at_the_fermi_level_percent": {"Ga 4p": 54, "Ca 3d": 27, "Au 5d": 6, "Ga 4s": 3, "the rest": 10}, "states_at_the_fermi_level_per_eV_per_atom_of_its_element": {"Ca 3d": 0.37, "Au 5d": 0.087, "Ga 4s": 0.045, "Ga 4p": 0.74}}, "ground_state": {"method": "r²SCAN", "program": "our DFT code", "energy_above_hull_meV_per_atom": 0, "magnetic_order": "none"}, "notes_on_the_results": {"notes": ["Within 1.5 eV of the Fermi level the density of states, per eV and atom and averaged over about 0.1 eV, is highest (0.62) at −0.35 eV. It stays above half of that from −1.53 to +0.23 eV, which reaches beyond those 1.5 eV. Within 1.5 eV of the Fermi level it is lowest (0.26) at +0.35 eV."]}, "run_times": {"this_property": ["Our DFT code, r²SCAN single point with density of states, 2 runs (6 atoms, 9×9×9 k-mesh, 17×17×17 k-mesh for the density of states): 35 to 55 s each on 16 vCPUs (AMD EPYC).", "Of these, the runs added for the analysis of the shells (methods run: r²SCAN) used 15 vCPU-minutes.", "Of these, the runs added for the analysis of the Fermi level (methods run: r²SCAN) used 9.3 vCPU-minutes.", "A calculation may also rest on runs that weren't added for it."]}}